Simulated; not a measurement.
{"formula": "TiFe6Si5", "space_group": "Immm", "property": "Bader charges", "method": {"name": "r²SCAN, with Bader's analysis of the density", "program": "our DFT code", "known_error": "In our tests on over 100 crystals, our DFT code's and VASP's mean charges of an element differed by 0.01 e in the median, and by about 0.3 e at most, in perchlorates, where our DFT code's match a calculation with all the electrons."}, "notes": ["Sites are numbered by element in the order of the structure's list, and are given only where an element's atoms differ by 0.05 e or more.", "A Bader charge is not an oxidation state: in a salt it's usually smaller, and in an alloy it also counts how the atoms share the space.", "Our own script averages the atoms' charges, and gives any maximum of the density on a bond between two like atoms of a non-metal or metalloid to those atoms.", "Electrons between the atoms, as in an electride, count as an atom's unless the density has a maximum there."], "caution": "The crystal's structure or ground state is in some doubt; see the notes after the results.", "structure": {"cell": {"a": 3.896, "b": 5.516, "c": 11.726}, "sites": [["Ti", "2a", 0, 0, 0], ["Fe", "4h", 0, 0.2399, 0.5], ["Fe", "8l", 0, 0.2552, 0.17], ["Si", "2d", 0.5, 0, 0.5], ["Si", "4i", 0, 0, 0.3319], ["Si", "4j", 0.5, 0, 0.165]], "relaxed_in": "r²SCAN", "starting_structure": "a guess, made by putting other elements into another crystal's structure, and relaxing or resizing it with learned potentials"}, "values": {"mean_charges_e": {"Ti": 1.35, "Fe": -0.53, "Si": 0.36}, "charges_of_unlike_sites_e": {"Si1": 0.28, "Si2": 0.52, "Si3": 0.25}, "mean_basin_volumes_Å3": {"Ti": 8.1, "Fe": 11.1, "Si": 10.3}}, "ground_state": {"method": "r²SCAN", "program": "our DFT code", "energy_above_hull_meV_per_atom": 0, "magnetic_order": "none"}, "notes_on_the_results": {"notes": ["The remaining notes are on the crystal's structure and ground state.", "The ground state's bands, in r²SCAN, touch or overlap only slightly, and that functional can close a real gap."]}, "run_times": {"this_property": ["Our DFT code, r²SCAN single point with Bader charges (12 atoms, 648 k-points): 51 s on 4 vCPUs (AMD EPYC)."]}}